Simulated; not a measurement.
{"formula": "ZnAl2(SeO3)4", "space_group": "Pc", "property": "Bader charges", "method": {"name": "r²SCAN, with Bader's analysis of the density", "program": "our DFT code", "known_error": "In our tests on over 100 crystals, our DFT code's and VASP's mean charges of an element differed by 0.01 e in the median, and by about 0.3 e at most, in perchlorates, where our DFT code's match a calculation with all the electrons."}, "notes": ["A Bader charge is not an oxidation state: in a salt it's usually smaller, and in an alloy it also counts how the atoms share the space.", "Our own script averages the atoms' charges, and gives any maximum of the density on a bond between two like atoms of a non-metal or metalloid to those atoms.", "The remaining notes are on the crystal's structure and ground state.", "The gap in r²SCAN is typically 20 to 30% too narrow, by our tests."], "values": {"mean_charges_e": {"Zn": 1.4, "Al": 2.61, "Se": 2.15, "O": -1.27}, "mean_basin_volumes_Å3": {"Zn": 10.7, "Al": 3.3, "Se": 14.7, "O": 14.3}}, "structure": {"cell": {"a": 8.008, "b": 7.827, "c": 7.887, "beta": 91.44}, "sites": [["Zn", "2a", -0.0015, 0.1049, 0.0012], ["Al", "2a", 0.1622, 0.2548, 0.408], ["Al", "2a", 0.6544, 0.2438, 0.9009], ["Se", "2a", 0.3464, 0.0698, 0.1099], ["Se", "2a", 0.4785, 0.4388, 0.5766], ["Se", "2a", 0.7424, 0.1787, 0.3272], ["Se", "2a", 0.9748, 0.4143, 0.7072], ["O", "2a", 0.0649, 0.4659, 0.362], ["O", "2a", 0.1388, 0.2977, 0.6415], ["O", "2a", 0.1773, 0.1942, 0.1743], ["O", "2a", 0.2219, 0.0198, 0.4524], ["O", "2a", 0.385, 0.3228, 0.4154], ["O", "2a", 0.4447, 0.2188, -0.001], ["O", "2a", 0.5861, 0.2779, 0.6753], ["O", "2a", 0.64, 0.4718, 0.9674], ["O", "2a", 0.6455, 0.0059, 0.8563], ["O", "2a", 0.7872, 0.1732, 0.1135], ["O", "2a", 0.8857, 0.2595, 0.8345], ["O", "2a", 0.9397, 0.1331, 0.4091]], "relaxed_in": "r²SCAN", "starting_structure": "a guess, made by putting other elements into another crystal's structure, and relaxing or resizing it with learned potentials"}, "ground_state": {"method": "r²SCAN", "program": "our DFT code", "energy_above_hull_meV_per_atom": 2, "magnetic_order": "none"}, "run_times": {"this_property": ["Our DFT code, r²SCAN single point with Bader charges (38 atoms, 90 k-points): 45 s on 16 vCPUs (AMD EPYC)."]}}